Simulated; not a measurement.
{"property": "energy of slip along a plane", "host": "AlSb", "host_structure": "zinc-blende", "slip": "slip by 1/6[1 1 -2] on (1 1 1), in the glide set", "series": ["The slip by 1/6[1 1 -2] on (1 1 1), in the glide set in zinc-blende crystals", "Slip in zinc-blende AlSb"], "definition": "It's the generalised stacking-fault energy: the excess over the perfect crystal, for each unit of area, as the crystal above a plane slips on that below. Its highest value is the unstable fault energy, and isn't a dislocation's Peierls barrier. On the straight path the atoms and the cell relax only along the normal. No atom relaxes along the vector, and the plane keeps its smallest cell, so a lower route may exist.", "method": "r²SCAN, with plane waves and PAW, in a leaning periodic cell of 12 atoms with no vacuum, and one slip plane in its 21 Å. The learned potential PET-MAD mapped 99 shifts, up to 0.9 Å to either side of the straight path. It found no route over 4% lower, and r²SCAN's top fell by under 2% when it was shaken and freed sideways. The plane waves faded out smoothly about a cutoff of 300 eV, with Gaussian smearing of 0.05 eV, and energies are taken to zero width. It was relaxed on 6×6×1 k-points, and its energy is on 11×11×1. The DFT code's search for lower electronic states ran on each final structure, and included magnetic ones. HSE06, PBEsol and LDA repeated the highest points and the end as single points on r²SCAN's structures, at 300, 300 and 300 eV. The structures were scaled by 0.997 for PBEsol and 0.989 for LDA, which brings the pure host to that functional's own volume. HSE06 took the coarser mesh, and its energies add r²SCAN's change from that to the finer one. There is no spin–orbit coupling, and no vibration or temperature. Neighbours are listed out to 3.26 Å, or to 1.22 times the nearest one's distance if that is more.", "known_errors": "The energy of slip hasn't been checked against measurements. Cells half as long again moved six curves' tops by 0.3% on average. A search on a wider grid, with about four times the points, found no lower unbroken path for any of 20 curves drawn at random.", "geometry_r2SCAN": {"vector_in_the_printed_cells_ang": [2.184, 1.261, 0.0], "its_length_ang": 2.522, "gap_between_the_atomic_planes_ang": 0.892}, "straight_path": {"highest_energy_mJ_per_m2": {"r2SCAN": 1130, "HSE06": 1143, "PBEsol": 1097, "LDA": 1127}, "agreement": "The methods agree on the sign. They span 46, or 4% of their mean size.", "its_share_of_the_vector": 0.5, "steepest_slope_r2SCAN_GPa": 14.79, "curve_r2SCAN": {"share_of_the_vector": [0.1, 0.2, 0.3, 0.4, 0.5, 0.6, 0.7, 0.8, 0.9, 1.0], "energy_mJ_per_m2": [182, 540, 863, 1064, 1130, 1068, 873, 558, 207, 31.0], "restoring_stress_GPa": [12.54, 14.5, 10.61, 5.28, 0.08, -5.09, -10.33, -14.16, -12.29, 0.0], "expansion_along_the_normal_ang": [0.04, 0.12, 0.2, 0.26, 0.27, 0.26, 0.21, 0.14, 0.07, 0.03], "gap_on_the_mesh_eV": [1.23, 0.61, 0.26, 0.15, 0.14, 0.16, 0.27, 0.56, 1.11, 1.57], "shortest_distance_across_the_plane_ang": ["Sb–Al 2.59", "Sb–Al 2.54", "Sb–Al 2.53", "Sb–Al 2.52", "Sb–Al 2.52", "Sb–Al 2.52", "Sb–Al 2.53", "Sb–Al 2.54", "Sb–Al 2.59", "Sb–Al 2.68"]}, "at_the_highest_point_r2SCAN": {"on_the_coarser_mesh_mJ_per_m2": 1130, "nearest_inequivalent_atoms": [{"element": "Sb", "height_ang": -4.15, "neighbours_ang": "4 Al at 2.673", "bader_charge_e": -1.83}, {"element": "Al", "height_ang": -3.26, "neighbours_ang": "1 Sb at 2.635, 3 Sb at 2.674", "bader_charge_e": 1.86}, {"element": "Sb", "height_ang": -0.63, "neighbours_ang": "2 Al at 2.519, 1 Al at 2.635", "bader_charge_e": -1.82}, {"element": "Al", "height_ang": 0.63, "neighbours_ang": "2 Sb at 2.519, 1 Sb at 2.645", "bader_charge_e": 1.81}, {"element": "Sb", "height_ang": 3.27, "neighbours_ang": "1 Al at 2.645, 3 Al at 2.674", "bader_charge_e": -1.85}, {"element": "Al", "height_ang": 4.16, "neighbours_ang": "1 Sb at 2.669, 3 Sb at 2.674", "bader_charge_e": 1.84}], "cell_ang": [[4.368, 0.0, 0.0], [2.184, 3.783, 0.0], [1.092, 0.631, 21.675]], "atoms_ang": ["Al 2.184 1.261 0.353", "Sb 2.184 1.261 3.022", "Al 4.368 2.522 3.918", "Sb 4.368 2.522 6.587", "Al 6.553 3.783 7.477", "Sb 6.553 3.783 10.112", "Al 3.276 1.892 11.366", "Sb 3.276 1.892 14.010", "Al 5.461 3.153 14.899", "Sb 5.461 3.153 17.568", "Al 1.092 0.631 18.463", "Sb 1.092 0.631 21.132"]}}, "energy_at_the_straight_path's_end_mJ_per_m2": {"r2SCAN": 31.0, "HSE06": 29.0, "PBEsol": 24.0, "LDA": 25.2}, "perfect_crystal_r2SCAN": {"space_group": "F-43m (216)", "unstrained_cell_to_which_the_indices_refer": {"a_ang": 6.178, "b_ang": 6.178, "c_ang": 6.178, "alpha": 90.0, "beta": 90.0, "gamma": 90.0}, "bulk_modulus_at_fixed_shape_and_sites_GPa": 56, "unstrained_gap_eV": 1.5, "atoms": [{"element": "Al", "neighbours_ang": "4 Sb at 2.675", "bader_charge_e": 1.84}, {"element": "Sb", "neighbours_ang": "4 Al at 2.675", "bader_charge_e": -1.84}]}, "run_times": ["r²SCAN relaxation of the perfect crystal, in the DFT code (2 atoms): 8 s on 8 vCPUs (AMD EPYC).", "a search of paths of slip on the learned potential PET-MAD (8 atoms): 14 s on 16 vCPUs (AMD EPYC).", "r²SCAN single points of the perfect crystal, in the DFT code (12 atoms): 11 s on 8 vCPUs (AMD EPYC).", "r²SCAN relaxations and single points along a slip, in the DFT code, 2 runs (12 atoms): 27 to 116 s each on 16 vCPUs (AMD EPYC).", "HSE06 single points on r²SCAN's structures, in the DFT code (12 atoms): 17 s on one H200.", "PBEsol search for the perfect crystal's volume, in the DFT code (2 atoms): 4 s on 8 vCPUs (AMD EPYC).", "PBEsol single points on r²SCAN's structures, in the DFT code (12 atoms): 17 s on 16 vCPUs (AMD EPYC).", "LDA search for the perfect crystal's volume, in the DFT code (2 atoms): 4 s on 8 vCPUs (AMD EPYC).", "LDA single points on r²SCAN's structures, in the DFT code (12 atoms): 13 s on 16 vCPUs (AMD EPYC)."]}